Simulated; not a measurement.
{"formula": "FrCuPaSe3", "space_group": "Cmcm", "property": "effective masses", "method": {"name": "r²SCAN+rVV10 without spin–orbit coupling or phonons, as the bare bands' conductivity masses, averaged over each edge's carriers at 300 K", "program": "The DFT code and BoltzTraP2 26.3.1"}, "notes": ["A carrier's mass is the harmonic mean over directions.", "The distance to the next band is the least at one k-point, among the states within 0.1 eV of the edge.", "Spin–orbit coupling splits a degenerate valence top, and can make the holes' density-of-states mass lighter.", "The moments are held in their order, which a real crystal may have lost at 300 K. Another order, even of nearly the same energy, can halve or double a heavy mass.", "Values are capped at 50 mₑ. A heavier mass is only rough, and the interpolation's noise can make it far too light.", "In reality an actinide's 5f bands are much changed by spin–orbit coupling and by correlation, which are left out, so the figures for any edge that is made of them are only a rough guide.", "The remaining notes are on the crystal's structure and ground state.", "Nearly all the compounds of Fr from which the hull is built are copies of like elements' compounds, so a missing competing phase is likelier than usual.", "Few compounds of Pa have been made, so a missing competing phase is likelier than usual.", "A partly filled 5f shell has several states in r²SCAN, and a calculation can end in one that is up to 0.1 eV per atom above the lowest, with another gap and another ranking of the magnetic orders.", "r²SCAN puts the filled 5f levels of protactinium too high and the empty ones too low, so the real gap may be much wider than r²SCAN's.", "With spin–orbit coupling a gap in r²SCAN+rVV10 is usually too narrow, so it needn't be nearer the real one than the gap without.", "r²SCAN+rVV10 can choose the wrong magnetic order, or give one to a crystal that really has none."], "caution": "Some of these results are doubtful; see the notes after them.", "values": {"electron_mass_mₑ": 7.0, "electron_masses_by_direction_mₑ": {"along a": 3.2, "along c": 12, "along b": 31}, "electron_density_of_states_mass_mₑ": 11, "effective_density_of_conduction_states_at_300_K_per_cm3": 9.7e+20, "distance_to_the_next_conduction_band_of_its_spin_eV": 0.0, "hole_mass_mₑ": "over 50", "hole_masses_by_direction_mₑ": {"along a": 27, "along c": "over 50", "along b": "over 50"}, "hole_density_of_states_mass_mₑ": 23, "effective_density_of_valence_states_at_300_K_per_cm3": 2.7e+21, "distance_to_the_next_valence_band_of_its_spin_eV": 0.0}, "structure": {"cell": {"a": 4.169, "b": 16.046, "c": 10.808}, "sites": [["Fr", "4c", 0, 0.2589, 0.25], ["Cu", "4c", 0, 0.5336, 0.25], ["Pa", "4a", 0, 0, 0], ["Se", "4c", 0, 0.9458, 0.25], ["Se", "8f", 0, 0.3836, 0.5604]], "relaxed_in": "r²SCAN+rVV10", "starting_structure": "a guess, made by putting other elements into another crystal's structure, with its cell estimated from like compounds, by learned potentials and a fit to DFT's volumes"}, "ground_state": {"method": "r²SCAN+rVV10", "program": "dft", "energy_above_hull_meV_per_atom": 0, "magnetic_order": "antiferromagnetic"}, "notes_on_the_results": {"notes": ["Holes: 26.8 mₑ along a, 100 along c and 480 along b, with a harmonic mean of 61. Their density-of-states mass, with all bands and valleys, is 22.8 mₑ. Two bands of one spin meet at the edge, to within 5 meV.", "The gap of these bands, 0.78 eV, is well under HSE06's, 2.28, so their edges may be other states than the real ones, or have other shapes.", "The magnetic cell is twice as large as the crystal's primitive cell. That folds the bands, so the next band can be the same one, brought from another wavevector.", "The remaining notes are on the crystal's structure and ground state.", "The ground state's moments on protactinium are the spins alone, without the orbital moments that spin–orbit coupling brings. The real moments on protactinium, and their order, may be quite different, or they may vanish.", "The ground state's band edges weren't searched for again with spin–orbit coupling, so its gap with that may be too wide."], "on_the_method": {"known_error": "We have no test on magnets or on bands as narrow as its electrons' and holes', whose masses depend strongly on the functional, and whose real carriers often hop as small polarons."}}, "run_times": {"this_property": ["r²SCAN+rVV10 single point with band energies, 6 runs (24 atoms, 60 k-points, spin-polarised): from 7.7 min (bands at 2 k-points) to 16 min (bands at 262 k-points) on 32 vCPUs, summing to 69 min.", "BoltzTraP2, band interpolation and Boltzmann transport (24 atoms, 22 bands, 438 irreducible k-points): 4 s on 4 vCPUs (AMD EPYC).", "Together these used 37 vCPU-hours."]}}